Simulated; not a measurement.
{"reaction": "In(C2H5)Cl2 + Zn(C2H5)2 → In(C2H5)2Cl + Zn(C2H5)Cl", "what": "Exchange of ligands in the gas: Cl on In changes places with C2H5 on the Zn of Zn(C2H5)2.", "about": "One reaction of two uncharged molecules in the gas. The first is a precursor for atomic layer or chemical vapour deposition, a fragment of one or the product of its earlier exchanges, and the other a co-reactant, etchant, by-product or radical that it may meet. Such reactions run where doses overlap, and are only analogues of those on a surface. The reaction was listed by rule, so the same pair may react faster in another way, and its molecules may never have been made. Each is taken as a monomer, though some, such as BH3 and many of Al's, dimerise. Formulas show which atoms are joined, and no multiple bonds.", "method": {"program": "PySCF 2.15.1, in Gaussian basis sets with density fitting. Elements beyond Kr have scalar-relativistic core potentials, and lighter ones no relativity.", "search": "The learned potential OrbMol-v2 searched each molecule's shapes, conformers and spins. It sought the path from random guesses with the bonds half made, and by drawing the free molecules together, and followed each saddle down on both sides. Isomers of one complex are taken to interconvert freely.", "structures": "The lowest few forms of each molecule and the lowest path's saddles were relaxed in ωB97X-D3(BJ), in def2-TZVP with def2-SVP on C and H. So were that path's intermediates, and the reactants' complex and the deepest one where the potential binds them by over 34 kJ/mol, in one whole spin. That functional also gave the harmonic vibrations (by finite differences), the dipoles, the Mayer bond orders and the Hirshfeld charges, whose free atoms are spherical, spin-restricted Hartree–Fock ones.", "energies": "Single points on those structures in def2-TZVPD, with no counterpoise correction. ωB97M-V is the main method, and each molecule has the spin that is lowest in it. Open shells are unrestricted, and so is a singlet saddle, pair's complex or molecule with a partly filled d shell, where ωB97X-D3(BJ) finds that lower. Those states were tested for stability only in that functional, from which the others start. The d⁰ molecules of Cr, Ru and Os were tested too, unless a doubt says otherwise, but are taken as open shells only where all four functionals prefer that by 8 kJ/mol or more, since exact exchange favours it. Other singlet molecules are restricted and untested. r²SCAN has no exact exchange, and usually puts barriers too low. Spin–orbit coupling is left out, but for the levels of free O, OH and halogen atoms, which are from separate first-order PBE0 runs in our DFT code.", "CCSD(T)": "On restricted Hartree–Fock orbitals with a frozen core, in def2-TZVPP, plus MP2's change on going to def2-QZVPP. It isn't extrapolated to a complete basis. Transition metals' outer s and p shells, and the d shells of Ga to Br and In to I, are correlated in these valence bases with no counterpoise correction, which overbinds their saddles and complexes (by up to 26 kJ/mol, or 39%, in a few tests in MP2).", "thermal_terms": "Ideal gases at 1 bar, of rigid rotors with unscaled harmonic vibrations, each in one conformer. The entropy of modes under about 100 cm⁻¹ is damped by Grimme's formula. All the methods share these terms.", "rates": "Transition-state theory from the free reactants over each saddle, with Eckart's tunnelling. That is in series with their meeting, as hard spheres 5 Å across, and with the products' parting, by detailed balance with such a meeting (or for a single product, with its falling apart at kT/h). They're forward rates, in the limit of high pressure, with any complex in a steady state. An error of 10 kJ/mol changes one eightfold at 300 °C. The shared entropies' error can be tenfold too, and isn't in the spread."}, "known_errors": ["Against measurements on small molecules, ωB97M-V missed three of our five marks. Its reaction enthalpies are off by 7 kJ/mol on average (8%) in 27 cases with no transition metal, which passed, and by 20 (24%) in 14 with one, which missed. Its 16 rates of abstraction are off threefold on average, which passed. Its 12 other rates are off twentyfold, and their changes between like cases by 106%, which missed. The worst are its only two of transition metals: Ti(NMe2)4 with NH3 is ten million times too slow, for no known reason, and Fe(CO)4 with H2, which changes spin, 20,000 times too fast. Its 20 activation energies are off by 7 kJ/mol (42%), which missed. In that order CCSD(T), which lacks that Ti case, is off by 6%, 16%, elevenfold, eightfold and 21%. Four more cases have no calculated rate. Nearly all the rates are of silanes and germanes, and none is of Mo, W, Ru, Rh or Ir, nor of an exchange between centres, a silylation, an addition to an oxo or a transfer of O.", "In 47 random cases with a rate, most of them small, a separate search from other random starts gave one over ten times higher in 1 (2%), by 300,000 times, and over ten times lower in 2.", "DFT refines only the potential's lowest saddle for a stage, unless that fails. "], "molecules": {"In(C2H5)Cl2": {"spin": "singlet", "reacting_bonds": ["In–Cl 2.31 Å, order 1.00"], "charges_e": ["In +0.62"], "dipole_D": 4.01, "symmetry_number": 1}, "Zn(C2H5)2": {"spin": "singlet", "reacting_bonds": ["Zn–C 1.96 Å, order 0.97"], "charges_e": ["Zn +0.48"], "dipole_D": 0.13, "symmetry_number": 2}, "In(C2H5)2Cl": {"spin": "singlet", "reacting_bonds": ["In–C 2.14 Å, order 1.01"], "charges_e": ["In +0.60"], "dipole_D": 3.81, "symmetry_number": 1}, "Zn(C2H5)Cl": {"spin": "singlet", "reacting_bonds": ["Zn–Cl 2.11 Å, order 1.02"], "charges_e": ["Zn +0.50"], "dipole_D": 2.61, "symmetry_number": 1}}, "reaction_enthalpy_at_298_K_kJ_mol": {"ωB97M-V": -35.7, "PW6B95-D3(BJ)": -35.5, "PBE0-D3(BJ)": -35.1, "r²SCAN-D4": -33.4, "CCSD(T)": -35.0, "range": "2.3 kJ/mol, 7% of their mean size", "signs": "agree"}, "of_which_zero_point_kJ_mol": 1.7, "reaction_entropy_at_298_K_J_mol_K": -2.7, "ωB97M-V_reaction_free_energy_at_1_bar_kJ_mol": {"100 °C": -34.9, "200 °C": -34.8, "300 °C": -34.7, "400 °C": -34.7}, "paths": [{"whole_spin": "singlet", "tries": 100, "path": "The lowest found. A lower one may exist.", "stages": [{"no_barrier": "On the potential the free reactants can fall together into the products' complex with no barrier. ωB97X-D3(BJ) single points at 22 places on that approach, from +3 to -165 kJ/mol over those molecules in their lowest spins, show none over 4 kJ/mol, though one between two of them wouldn't show, and that functional and basis tend to bind more than ωB97M-V does."}], "lowest_complexes_found": [{"what": "the products' complex", "enthalpy_over_the_free_reactants_at_298_K_kJ_mol": {"ωB97M-V": -147.8, "PW6B95-D3(BJ)": -146.6, "PBE0-D3(BJ)": -145.3, "r²SCAN-D4": -147.9, "range": "2.6 kJ/mol, 2% of their mean size", "signs": "agree"}, "entropy_at_298_K_J_mol_K": -184.0, "parting": ["In–Cl 2.57 Å, order 0.41", "Zn–C 4.83 Å, order 0.00"], "forming": ["In–C 2.13 Å, order 1.03", "Zn–Cl 2.31 Å, order 0.61"], "other_bonds_between_the_two": ["Cl–Zn 2.33 Å, order 0.57"], "charge_on_the_first_reactants_atoms_e": -0.08}]}], "rates": {"no_saddle": "The methods enter only by the reaction's free energy, so their agreement says nothing of the rate's error.", "°C": [100, 200, 300, 400], "log10_rate_constant_cm3_per_molecule_and_s": {"hard spheres": [-9.6, -9.6, -9.5, -9.5]}, "ωB97M-V_log10_chance_per_collision": [0.0, 0.0, 0.0, 0.0], "ωB97M-V_limited_at_300_°C_by": "the reactants' meeting, so this is only a ceiling, and the need to line up can make the real rate far lower"}, "run_times": ["search over shapes, conformers and spins, with the learned potential OrbMol-v2, 4 runs (9 to 16 atoms): 19 to 47 s each on 4 vCPUs (AMD EPYC).", "ωB97X-D3(BJ) relaxations and vibrations, and single points in four functionals, in PySCF, 3 runs (10 to 16 atoms): 287 to 631 s each on 8 vCPUs (AMD EPYC).", "ωB97X-D3(BJ) relaxations and vibrations, and single points in four functionals, in PySCF (9 atoms): 205 s on 4 vCPUs (AMD EPYC).", "search for a reaction's path, with the learned potential OrbMol-v2 (25 atoms): 888 s on 16 vCPUs (AMD EPYC).", "ωB97X-D3(BJ) single points along a path, in PySCF (25 atoms): 543 s on 16 vCPUs (AMD EPYC).", "ωB97X-D3(BJ) relaxation of a complex, its vibrations, and single points in four functionals, in PySCF, 2 runs (25 atoms): 6,090 to 7,963 s each on 16 vCPUs (AMD EPYC).", "CCSD(T) in a triple-zeta basis, and MP2 in that and a quadruple-zeta one, in PySCF, 3 runs (10 to 16 atoms): 434 to 2,261 s each on 16 vCPUs (AMD EPYC).", "CCSD(T) in a triple-zeta basis, and MP2 in that and a quadruple-zeta one, in PySCF (9 atoms): 350 s on 8 vCPUs (AMD EPYC)."]}